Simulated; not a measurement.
{"reaction": "TaCl5 + GeH2 → Ta(GeH2Cl)Cl4", "what": "Insertion in the gas: GeH2 inserts into the Ta–Cl bond.", "about": "One reaction of two uncharged molecules in the gas. The first is a precursor for atomic layer or chemical vapour deposition, a fragment of one or the product of its earlier exchanges, and the other a co-reactant, etchant, by-product or radical that it may meet. Such reactions run where doses overlap, and are only analogues of those on a surface. The reaction was listed by rule, so the same pair may react faster in another way, and its molecules may never have been made. Each is taken as a monomer, though some, such as BH3 and many of Al's, dimerise. Formulas show which atoms are joined, and no multiple bonds.", "method": {"program": "PySCF 2.15.1, in Gaussian basis sets with density fitting. Elements beyond Kr have scalar-relativistic core potentials, and lighter ones no relativity.", "search": "The learned potential OrbMol-v2 searched each molecule's shapes, conformers and spins. It sought the path from random guesses with the bonds half made, and by drawing the free molecules together, and followed each saddle down on both sides. Isomers of one complex are taken to interconvert freely.", "structures": "The lowest few forms of each molecule and the lowest path's saddles were relaxed in ωB97X-D3(BJ), in def2-TZVP with def2-SVP on C and H. So were that path's intermediates, and the reactants' complex and the deepest one where the potential binds them by over 34 kJ/mol, in one whole spin. That functional also gave the harmonic vibrations (by finite differences), the dipoles, the Mayer bond orders and the Hirshfeld charges, whose free atoms are spherical, spin-restricted Hartree–Fock ones.", "energies": "Single points on those structures in def2-TZVPD, with no counterpoise correction. ωB97M-V is the main method, and each molecule has the spin that is lowest in it. Open shells are unrestricted, and so is a singlet saddle, pair's complex or molecule with a partly filled d shell, where ωB97X-D3(BJ) finds that lower. Those states were tested for stability only in that functional, from which the others start. The d⁰ molecules of Cr, Ru and Os were tested too, unless a doubt says otherwise, but are taken as open shells only where all four functionals prefer that by 8 kJ/mol or more, since exact exchange favours it. Other singlet molecules are restricted and untested. r²SCAN has no exact exchange, and usually puts barriers too low. Spin–orbit coupling is left out, but for the levels of free O, OH and halogen atoms, which are from separate first-order PBE0 runs in our DFT code.", "CCSD(T)": "On restricted Hartree–Fock orbitals with a frozen core, in def2-TZVPP, plus MP2's change on going to def2-QZVPP. It isn't extrapolated to a complete basis. Transition metals' outer s and p shells, and the d shells of Ga to Br and In to I, are correlated in these valence bases with no counterpoise correction, which overbinds their saddles and complexes (by up to 26 kJ/mol, or 39%, in a few tests in MP2).", "thermal_terms": "Ideal gases at 1 bar, of rigid rotors with unscaled harmonic vibrations, each in one conformer. The entropy of modes under about 100 cm⁻¹ is damped by Grimme's formula. All the methods share these terms.", "rates": "Transition-state theory from the free reactants over each saddle, with Eckart's tunnelling. That is in series with their meeting, as hard spheres 5 Å across, and with the products' parting, by detailed balance with such a meeting (or for a single product, with its falling apart at kT/h). They're forward rates, in the limit of high pressure, with any complex in a steady state. An error of 10 kJ/mol changes one eightfold at 300 °C. The shared entropies' error can be tenfold too, and isn't in the spread."}, "known_errors": ["Against measurements on small molecules, ωB97M-V missed three of our five marks. Its reaction enthalpies are off by 7 kJ/mol on average (8%) in 27 cases with no transition metal, which passed, and by 20 (24%) in 14 with one, which missed. Its 16 rates of abstraction are off threefold on average, which passed. Its 12 other rates are off twentyfold, and their changes between like cases by 106%, which missed. The worst are its only two of transition metals: Ti(NMe2)4 with NH3 is ten million times too slow, for no known reason, and Fe(CO)4 with H2, which changes spin, 20,000 times too fast. Its 20 activation energies are off by 7 kJ/mol (42%), which missed. In that order CCSD(T), which lacks that Ti case, is off by 6%, 16%, elevenfold, eightfold and 21%. Four more cases have no calculated rate. Nearly all the rates are of silanes and germanes, and none is of Mo, W, Ru, Rh or Ir, nor of an exchange between centres, a silylation, an addition to an oxo or a transfer of O.", "In 47 random cases with a rate, most of them small, a separate search from other random starts gave one over ten times higher in 1 (2%), by 300,000 times, and over ten times lower in 2.", "DFT refines only the potential's lowest saddle for a stage, unless that fails. "], "molecules": {"TaCl5": {"spin": "singlet", "reacting_bonds": ["Ta–Cl 2.27 Å, order 1.22"], "charges_e": ["Ta +0.61"], "dipole_D": 0.0, "symmetry_number": 6}, "GeH2": {"spin": "singlet", "dipole_D": 0.05, "symmetry_number": 2}, "Ta(GeH2Cl)Cl4": {"spin": "singlet", "reacting_bonds": ["Ta–Ge 2.61 Å, order 0.84", "Ge–Cl 2.26 Å, order 0.74"], "charges_e": ["Ta +0.46", "Ge +0.21"], "dipole_D": 2.29, "symmetry_number": 1}}, "the_parted_bond_in_the_product": "Ta–Cl 2.65 Å, order 0.45", "reaction_enthalpy_at_298_K_kJ_mol": {"ωB97M-V": -141.7, "PW6B95-D3(BJ)": -148.0, "PBE0-D3(BJ)": -155.3, "r²SCAN-D4": -151.6, "CCSD(T)": -150.7, "range": "13.6 kJ/mol, 9% of their mean size", "signs": "agree"}, "of_which_zero_point_kJ_mol": 14.6, "reaction_entropy_at_298_K_J_mol_K": -154.9, "ωB97M-V_reaction_free_energy_at_1_bar_kJ_mol": {"100 °C": -83.7, "200 °C": -68.1, "300 °C": -52.7, "400 °C": -37.5}, "paths": [{"whole_spin": "singlet", "tries": 64, "path": "The lowest found. A lower one may exist.", "stages": [{"no_barrier": "On the potential the free reactants can fall together into the product with no barrier. ωB97X-D3(BJ) single points at 25 places on that approach, from +1 to -197 kJ/mol over those molecules in their lowest spins, show none over 4 kJ/mol, though one between two of them wouldn't show, and that functional and basis tend to bind more than ωB97M-V does."}], "lowest_complexes_found": [{"what": "the reactants' complex", "enthalpy_over_the_free_reactants_at_298_K_kJ_mol": {"ωB97M-V": -103.6, "PW6B95-D3(BJ)": -113.2, "PBE0-D3(BJ)": -112.9, "r²SCAN-D4": -111.7, "range": "9.6 kJ/mol, 9% of their mean size", "signs": "agree"}, "entropy_at_298_K_J_mol_K": -148.7, "parting": ["Ta–Cl 2.48 Å, order 0.65"], "forming": ["Ta–Ge 3.20 Å, order 0.23", "Ge–Cl 2.41 Å, order 0.54"], "other_bonds_between_the_two": ["Ta–H 1.94 Å, order 0.42"], "charge_on_the_first_reactants_atoms_e": -0.02}]}], "rates": {"no_saddle": "The methods enter only by the reaction's free energy, so their agreement says nothing of the rate's error.", "°C": [100, 200, 300, 400], "log10_rate_constant_cm3_per_molecule_and_s": {"hard spheres": [-9.6, -9.5, -9.5, -9.4]}, "ωB97M-V_log10_chance_per_collision": [0.0, 0.0, 0.0, 0.0], "ωB97M-V_limited_at_300_°C_by": "the reactants' meeting, so this is only a ceiling, and the need to line up can make the real rate far lower"}, "doubts": ["A single product has to lose its energy in collisions, so at a reactor's low pressure the rate can be far lower, or the product may fall apart in another way."], "notes_on_the_results": {"doubts": ["In the product the parted bond is only 0.38 Å longer than it was, so some of it remains, as a bridge or as in a σ complex."]}, "run_times": ["search over shapes, conformers and spins, with the learned potential OrbMol-v2, 3 runs (3 to 9 atoms): 9 to 26 s each on 4 vCPUs (AMD EPYC, Intel Xeon).", "ωB97X-D3(BJ) relaxations and vibrations, and single points in four functionals, in PySCF, 2 runs (6 to 9 atoms): 623 to 861 s each on 8 vCPUs (AMD EPYC).", "ωB97X-D3(BJ) relaxations and vibrations, and single points in four functionals, in PySCF (3 atoms): 19 s on 4 vCPUs (AMD EPYC).", "search for a reaction's path, with the learned potential OrbMol-v2 (9 atoms): 220 s on 16 vCPUs (AMD EPYC).", "ωB97X-D3(BJ) single points along a path, in PySCF (9 atoms): 413 s on 8 vCPUs (AMD EPYC).", "ωB97X-D3(BJ) relaxation of a complex, its vibrations, and single points in four functionals, in PySCF (9 atoms): 1,112 s on 8 vCPUs (AMD EPYC).", "CCSD(T) in a triple-zeta basis, and MP2 in that and a quadruple-zeta one, in PySCF, 2 runs (6 to 9 atoms): 460 to 1,920 s each on 16 vCPUs (AMD EPYC).", "CCSD(T) in a triple-zeta basis, and MP2 in that and a quadruple-zeta one, in PySCF (3 atoms): 7 s on 4 vCPUs (AMD EPYC)."]}